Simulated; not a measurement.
{"material": "amorphous Ge₃₇Sb₁₇Te₄₆", "family": "chalcogenide glasses", "design": {"Ge": 37, "As": 0, "Sb": 17, "Si": 0, "Ga": 0, "chalcogens": {"Te": 100}}, "nominal_atomic_percent": {"Ge": 37, "Sb": 17, "Te": 46.0}, "method": "One small cell of this glass, which a learned potential quenched from the melt. r²SCAN-D3 in the DFT code relaxed the atoms without spin, in a cell whose volume the potential had set, and HSE06 was run on the result. A gap lies between a cell's highest filled and lowest empty levels at Γ. The gap without tail states leaves about four orbitals per hundred atoms out of each band. The formation energy is from the elements' crystals, with no correction. The quench is many orders of magnitude faster than any real melt's, and the glass has no hydrogen or pores, so a deposited film may be denser or lighter. This composition may crystallise or unmix when it is really melted. In tests r²SCAN-D3 lowered the potential's resting cells by 20 to 75 meV/atom, so the potential's structures are approximate.", "check_against_measurements": "None of these values has been checked against measurements.", "atoms_in_the_cell": {"Ge": 30, "Sb": 14, "Te": 37}, "shows_crystalline_order": false, "formation_energy_ev_per_atom": 0.039, "r2scan_gap_ev": 0.725, "r2scan_gap_without_tail_states_ev": 1.037, "hse06_gap_ev": 1.013, "hse06_gap_without_tail_states_ev": 1.342, "relaxation": {"converged": true, "steps": 24, "energy_change_ev": -2.531, "largest_force_left_ev_per_angstrom": 0.027}, "structure_from_the_learned_potential": {"cubic_cell_side_angstrom": 13.656, "positions_angstrom": {"Ge": [[8.378, 13.397, 11.857], [1.538, 12.024, 5.075], [6.639, 1.218, 4.074], [8.607, 3.806, 11.102], [4.557, 1.579, 5.348], [9.81, 3.45, 8.912], [10.822, 1.225, 8.702], [0.655, 4.32, 3.915], [2.45, 4.07, 13.608], [11.573, 7.824, 2.792], [11.322, 5.737, 1.376], [4.444, 4.107, 5.653], [8.685, 1.889, 5.265], [9.171, 10.657, 0.611], [7.9, 7.484, 12.059], [10.029, 9.956, 5.612], [2.044, 9.215, 11.794], [7.362, 9.76, 12.861], [10.488, 13.354, 10.61], [2.672, 12.218, 7.332], [12.919, 10.637, 8.76], [10.258, 2.878, 3.54], [4.19, 6.627, 5.307], [5.574, 10.286, 5.699], [2.712, 7.82, 6.965], [13.25, 1.279, 8.172], [0.104, 7.591, 6.62], [12.955, 3.628, 11.714], [11.407, 13.407, 1.056], [12.619, 9.526, 1.333]], "Sb": [[3.603, 3.846, 2.466], [12.819, 1.097, 5.489], [6.259, 2.696, 1.798], [10.411, 7.597, 9.086], [2.843, 1.417, 10.977], [8.698, 13.28, 0.902], [10.242, 0.014, 6.356], [6.398, 7.318, 2.013], [1.541, 9.082, 0.814], [1.661, 11.975, 0.576], [3.61, 6.718, 2.696], [11.27, 9.926, 12.726], [4.15, 12.343, 2.213], [8.399, 4.164, 6.725]], "Te": [[1.89, 4.258, 6.338], [12.292, 2.045, 1.982], [0.04, 8.593, 10.182], [9.129, 9.304, 2.916], [7.013, 1.704, 10.82], [7.942, 10.895, 7.071], [4.084, 7.704, 11.118], [13.137, 10.208, 6.162], [5.878, 3.889, 7.899], [4.463, 0.41, 7.681], [0.786, 12.769, 9.22], [0.389, 7.064, 3.952], [10.429, 7.011, 12.718], [10.396, 7.353, 6.265], [5.226, 9.556, 0.67], [11.848, 5.086, 9.242], [10.39, 11.041, 9.308], [6.521, 7.741, 5.438], [7.645, 7.117, 9.492], [4.17, 3.841, 11.637], [0.482, 5.752, 13.048], [12.478, 12.825, 12.322], [6.909, 11.414, 10.943], [6.511, 5.677, 13.322], [10.433, 2.687, 12.65], [5.13, 0.628, 0.253], [3.142, 11.636, 11.876], [3.042, 10.073, 4.043], [2.983, 6.218, 9.052], [12.515, 11.743, 2.782], [2.629, 0.713, 3.732], [6.831, 12.276, 3.668], [9.038, 4.963, 2.577], [11.903, 3.836, 5.468], [1.035, 3.081, 9.476], [3.939, 9.983, 8.046], [1.127, 1.764, 13.262]]}}, "structure_relaxed_by_dft": {"cubic_cell_side_angstrom": 13.656, "positions_angstrom": {"Ge": [[8.207, 13.245, 11.786], [1.144, 12.361, 4.996], [6.766, 1.231, 4.051], [8.166, 3.655, 11.052], [4.643, 1.496, 5.321], [9.525, 3.46, 8.909], [10.691, 1.239, 8.645], [0.674, 4.448, 3.883], [2.474, 4.085, 0.185], [11.719, 7.665, 2.333], [11.412, 5.413, 1.202], [4.325, 4.02, 5.765], [8.761, 1.99, 5.309], [9.369, 10.48, 0.586], [8.006, 7.312, 12.269], [10.191, 10.534, 6.242], [2.178, 9.138, 11.67], [7.507, 9.653, 12.905], [10.372, 0.269, 10.884], [2.538, 12.249, 7.098], [13.022, 10.666, 8.712], [10.255, 2.963, 3.581], [4.295, 6.572, 5.467], [5.39, 9.984, 5.58], [2.448, 7.562, 6.924], [13.119, 1.398, 8.348], [13.483, 7.445, 6.628], [12.58, 4.241, 11.43], [11.349, 13.353, 0.99], [12.792, 9.441, 0.97]], "Sb": [[3.709, 4.015, 2.588], [13.009, 1.299, 5.646], [6.346, 2.794, 1.746], [10.36, 7.67, 9.224], [3.704, 1.285, 11.845], [8.68, 13.062, 0.836], [10.388, 0.079, 6.248], [6.312, 7.74, 2.299], [1.751, 9.039, 0.673], [1.834, 12.02, 0.334], [3.606, 6.854, 2.916], [11.32, 9.866, 12.462], [4.007, 12.147, 2.288], [8.324, 4.276, 6.661]], "Te": [[1.751, 4.057, 6.376], [12.219, 1.914, 2.109], [0.099, 8.53, 10.085], [9.413, 8.956, 2.765], [6.905, 1.316, 10.355], [7.419, 11.61, 6.546], [4.054, 7.467, 10.913], [13.271, 10.135, 6.171], [5.815, 3.917, 7.995], [4.247, 0.499, 7.706], [0.825, 12.845, 9.18], [0.254, 7.213, 3.935], [10.611, 6.786, 12.575], [10.131, 7.686, 6.405], [5.202, 9.636, 0.477], [11.652, 5.018, 8.949], [10.449, 10.989, 9.004], [6.633, 7.586, 6.032], [7.598, 7.148, 9.677], [4.107, 4.075, 11.771], [0.857, 6.039, 13.653], [12.37, 12.821, 12.213], [7.235, 11.057, 10.746], [6.428, 5.912, 0.09], [10.397, 2.59, 12.256], [5.405, 0.49, 0.369], [3.305, 11.512, 11.572], [2.51, 10.278, 3.945], [2.616, 5.987, 9.076], [12.639, 11.629, 2.474], [2.727, 0.715, 3.69], [7.596, 12.369, 3.814], [9.013, 4.899, 2.488], [11.955, 3.989, 5.37], [0.806, 2.747, 10.066], [3.712, 9.925, 7.847], [1.511, 1.582, 0.038]]}}, "run_times": ["a learned potential's quench at 0.5 K/ps in LAMMPS, 4 melts to a run, 4 runs (400 atoms): 6,137 to 6,514 s each on 4 vCPUs (AMD EPYC).", "a learned potential's quench of 6 small cells in LAMMPS (81 atoms): 255 s on 4 vCPUs (AMD EPYC).", "r²SCAN-D3 relaxation, 6 runs (81 to 83 atoms): 130 to 471 s each on 16 vCPUs (AMD EPYC, Intel Xeon).", "r²SCAN-D3 single point, 6 runs (81 to 83 atoms): 12 to 23 s each on 16 vCPUs (AMD EPYC, Intel Xeon).", "HSE06 single point, 6 runs (81 to 83 atoms): 29 to 49 s each on 16 vCPUs (AMD EPYC, Intel Xeon)."]}